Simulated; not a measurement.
{"formula": "Zr2Pt2Ge", "space_group": "P4/mbm", "property": "plasma frequency and Fermi velocity", "method": {"name": "r²SCAN", "program": "The DFT code and BoltzTraP2 26.3.1", "known_error": "In our tests on 28 metals, its plasma frequencies missed the measured ones by 13% in the median and were mostly too high, most of all in the magnets Fe and FeSn, at 1.7 and 2.6 times the measured."}, "notes": ["BoltzTraP2 interpolated the bands from 120 irreducible k-points. The sums over the Fermi surface are at 300 K, without spin–orbit coupling. The plasma frequency is Drude's, unscreened. All electrons are taken to have one mean free path λ, which isn't calculated. Correlations that make electrons heavier are left out."], "structure": {"cell": {"a": 7.365, "c": 3.459}, "sites": [["Zr", "4g", 0.1714, 0.6714, 0], ["Pt", "4h", 0.3695, 0.8695, 0.5], ["Ge", "2b", 0, 0, 0.5]], "relaxed_in": "r²SCAN", "starting_structure": "a guess, made by putting other elements into a known structure and scaling its cell"}, "values": {"plasma_frequency_eV": 4.45, "rms_fermi_velocity_1e5_m_per_s": 6.0, "resistivity_times_mean_free_path_1e-16_ohm_m2": 15.4, "lowest_plasma_frequency_eV": 3.29, "highest_plasma_frequency_eV": 6.15, "resistivity_times_mean_free_path_along_best_axis_1e-16_ohm_m2": 8.29, "resistivity_times_mean_free_path_along_worst_axis_1e-16_ohm_m2": 27.1}, "ground_state": {"method": "r²SCAN", "program": "dft", "energy_above_hull_meV_per_atom": 245, "magnetic_order": "none"}, "notes_on_the_results": {"notes": ["The plasma frequency is 3.29 eV in the ab plane and 6.15 along c, with a root mean square of 4.45. On their own k-mesh, these sums have 0.40 states per eV and atom at the Fermi level.", "The resistivity times λ is 27.1 × 10⁻¹⁶ Ω m² in the ab plane and 8.29 along c, with a harmonic mean of 15.4."]}, "run_times": {"this_property": ["r²SCAN single point with band energies (10 atoms, 224 k-points, bands at 54 k-points): 14 s on 4 vCPUs (AMD EPYC).", "r²SCAN single point with band energies, 2 runs (10 atoms, 224 k-points): 9 s (bands at 120 k-points) and 11 s (bands at 320 k-points) on 16 vCPUs (AMD EPYC).", "BoltzTraP2, band interpolation and Boltzmann transport, 2 runs (10 atoms, 7 bands): 5 s (54 irreducible k-points) and 5 s (120 irreducible k-points) on 4 vCPUs (AMD EPYC).", "Together these used 6.9 vCPU-minutes."]}}